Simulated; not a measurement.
{"reaction": "Ir(acac)(cod) + OH → Ir(CH3C(O)CHC(CH2)O)(cod) + H2O", "what": "Abstraction in the gas: OH takes H from C.", "abbreviations": {"acac": "acetylacetonate, C5H7O2", "cod": "1,5-cyclooctadiene, C8H12"}, "about": "One reaction of two uncharged molecules in the gas. The first is a precursor for atomic layer or chemical vapour deposition, a fragment of one or the product of its earlier exchanges, and the other a co-reactant, etchant, by-product or radical that it may meet. Such reactions run where doses overlap, and are only analogues of those on a surface. The reaction was listed by rule, so the same pair may react faster in another way, and its molecules may never have been made. Each is taken as a monomer, though some, such as BH3 and many of Al's, dimerise. Formulas show which atoms are joined, and no multiple bonds.", "method": {"program": "PySCF 2.15.1, in Gaussian basis sets with density fitting. Elements beyond Kr have scalar-relativistic core potentials, and lighter ones no relativity.", "search": "The learned potential OrbMol-v2 searched each molecule's shapes, conformers and spins. It sought the path from random guesses with the bonds half made, and by drawing the free molecules together, and followed each saddle down on both sides. Isomers of one complex are taken to interconvert freely.", "structures": "The lowest few forms of each molecule and the lowest path's saddles were relaxed in ωB97X-D3(BJ), in def2-TZVP with def2-SVP on C and H. So were that path's intermediates, and the reactants' complex and the deepest one where the potential binds them by over 34 kJ/mol, in one whole spin. That functional also gave the harmonic vibrations (by finite differences), the dipoles, the Mayer bond orders and the Hirshfeld charges, whose free atoms are spherical, spin-restricted Hartree–Fock ones.", "energies": "Single points on those structures in def2-TZVPD, with no counterpoise correction. ωB97M-V is the main method, and each molecule has the spin that is lowest in it. Open shells are unrestricted, and so is a singlet saddle, pair's complex or molecule with a partly filled d shell, where ωB97X-D3(BJ) finds that lower. Those states were tested for stability only in that functional, from which the others start. The d⁰ molecules of Cr, Ru and Os were tested too, unless a doubt says otherwise, but are taken as open shells only where all four functionals prefer that by 8 kJ/mol or more, since exact exchange favours it. Other singlet molecules are restricted and untested. r²SCAN has no exact exchange, and usually puts barriers too low. Spin–orbit coupling is left out, but for the levels of free O, OH and halogen atoms, which are from separate first-order PBE0 runs in our DFT code.", "thermal_terms": "Ideal gases at 1 bar, of rigid rotors with unscaled harmonic vibrations, each in one conformer. The entropy of modes under about 100 cm⁻¹ is damped by Grimme's formula. All the methods share these terms.", "rates": "Transition-state theory from the free reactants over each saddle, with Eckart's tunnelling. That is in series with their meeting, as hard spheres 5 Å across, and with the products' parting, by detailed balance with such a meeting (or for a single product, with its falling apart at kT/h). They're forward rates, in the limit of high pressure, with any complex in a steady state. An error of 10 kJ/mol changes one eightfold at 300 °C. The shared entropies' error can be tenfold too, and isn't in the spread."}, "known_errors": ["Against measurements on small molecules, ωB97M-V missed three of our five marks. Its reaction enthalpies are off by 7 kJ/mol on average (8%) in 27 cases with no transition metal, which passed, and by 20 (24%) in 14 with one, which missed. Its 16 rates of abstraction are off threefold on average, which passed. Its 12 other rates are off twentyfold, and their changes between like cases by 106%, which missed. The worst are its only two of transition metals: Ti(NMe2)4 with NH3 is ten million times too slow, for no known reason, and Fe(CO)4 with H2, which changes spin, 20,000 times too fast. Its 20 activation energies are off by 7 kJ/mol (42%), which missed. In that order CCSD(T), which lacks that Ti case, is off by 6%, 16%, elevenfold, eightfold and 21%. Four more cases have no calculated rate. Nearly all the rates are of silanes and germanes, and none is of Mo, W, Ru, Rh or Ir, nor of an exchange between centres, a silylation, an addition to an oxo or a transfer of O.", "In 47 random cases with a rate, most of them small, a separate search from other random starts gave one over ten times higher in 1 (2%), by 300,000 times, and over ten times lower in 2.", "DFT refines only the potential's lowest saddle for a stage, unless that fails. "], "molecules": {"Ir(acac)(cod)": {"spin": "singlet", "reacting_bonds": ["C–H 1.10 Å, order 0.95"], "charges_e": ["Ir +0.20", "C -0.11"], "dipole_D": 1.87, "symmetry_number": 2}, "OH": {"spin": "doublet", "dipole_D": 1.75, "symmetry_number": 1}, "Ir(CH3C(O)CHC(CH2)O)(cod)": {"spin": "doublet", "charges_e": ["Ir +0.20"], "dipole_D": 2.24, "symmetry_number": 1}, "H2O": {"spin": "singlet", "reacting_bonds": ["O–H 0.96 Å, order 1.00"], "dipole_D": 2.05, "symmetry_number": 2}}, "reaction_enthalpy_at_298_K_kJ_mol": {"ωB97M-V": -94.9, "PW6B95-D3(BJ)": -100.5, "PBE0-D3(BJ)": -100.0, "r²SCAN-D4": -108.7, "range": "13.8 kJ/mol, 14% of their mean size", "signs": "agree"}, "of_which_zero_point_kJ_mol": -1.4, "reaction_entropy_at_298_K_J_mol_K": 7.3, "ωB97M-V_reaction_free_energy_at_1_bar_kJ_mol": {"100 °C": -97.9, "200 °C": -99.1, "300 °C": -100.4, "400 °C": -101.7}, "paths": [{"whole_spin": "doublet", "tries": 224, "path": "The lowest found. A lower one may exist.", "stages": [{"saddle_between": "the reactants' complex and the products' complex, by descents on the potential, whose saddle is like this one", "imaginary_mode_cm-1": "1115i", "enthalpy_over_the_free_reactants_at_298_K_kJ_mol": {"ωB97M-V": -33.0, "PW6B95-D3(BJ)": -24.5, "PBE0-D3(BJ)": -33.4, "r²SCAN-D4": -53.8, "range": "29.3 kJ/mol, 81% of their mean size", "signs": "agree"}, "of_which_zero_point_kJ_mol": 3.1, "entropy_at_298_K_J_mol_K": -171.7, "parting": ["C–H 1.49 Å, order 0.45"], "forming": ["O–H 1.21 Å, order 0.48"], "other_bonds_between_the_two": ["Ir–O 2.12 Å, order 0.52"], "charge_on_the_first_reactants_atoms_e": 0.09, "spin_on_them": 0.98, "structure_Å": "Ir 0.00 0.00 0.00; C -4.03 1.54 0.38; H -3.84 2.39 1.06; H -4.80 1.82 -0.34; H -4.39 0.70 1.00; C -2.73 1.16 -0.30; O -1.80 0.79 0.55; C -2.61 1.17 -1.66; H -3.50 1.34 -2.27; C -1.35 0.84 -2.33; C -1.33 -0.09 -3.38; H -0.40 -0.18 -3.96; H -1.13 -1.01 -2.24; H -2.27 -0.32 -3.90; O -0.23 1.23 -1.78; C 1.83 -0.54 -0.87; H 1.60 -1.04 -1.82; C 1.65 -1.30 0.31; H 1.29 -2.32 0.17; C 2.41 -1.01 1.60; H 2.63 -1.96 2.11; H 3.39 -0.57 1.36; C 1.61 -0.09 2.54; H 2.28 0.47 3.21; H 0.97 -0.71 3.19; C 0.70 0.86 1.79; H -0.18 1.20 2.33; C 1.10 1.66 0.69; H 0.49 2.54 0.47; C 2.53 1.69 0.15; H 3.24 1.50 0.97; H 2.75 2.70 -0.22; C 2.73 0.68 -1.00; H 2.46 1.17 -1.95; H 3.79 0.38 -1.08; O -0.91 -1.52 -1.17; H -1.79 -1.69 -0.82"}], "lowest_complexes_found": [{"what": "the reactants' complex", "enthalpy_over_the_free_reactants_at_298_K_kJ_mol": {"ωB97M-V": -156.6, "PW6B95-D3(BJ)": -146.8, "PBE0-D3(BJ)": -149.0, "r²SCAN-D4": -169.3, "range": "22.5 kJ/mol, 14% of their mean size", "signs": "agree"}, "entropy_at_298_K_J_mol_K": -138.2, "parting": ["C–H 1.10 Å, order 0.95"], "forming": ["O–H 4.77 Å, order 0.00"], "other_bonds_between_the_two": ["Ir–O 1.97 Å, order 0.93"], "charge_on_the_first_reactants_atoms_e": 0.27, "spin_on_them": 0.91}]}], "rates": {"°C": [100, 200, 300, 400], "log10_rate_constant_cm3_per_molecule_and_s": {"ωB97M-V": [-10.7, -11.4, -11.8, -12.1], "PW6B95-D3(BJ)": [-11.9, -12.3, -12.6, -12.7], "PBE0-D3(BJ)": [-10.6, -11.4, -11.8, -12.1], "r²SCAN-D4": [-9.3, -9.5, -10.0, -10.5], "range": [2.6, 2.8, 2.6, 2.2]}, "ωB97M-V_log10_chance_per_collision": [-1.4, -2.2, -2.7, -2.9], "ωB97M-V_limited_at_300_°C_by": "a saddle", "ωB97M-V_tunnelling_factor_at_the_highest_saddle": [1.0, 1.0, 1.0, 1.0]}, "doubts": ["Some of these results are doubtful; see the notes after them."], "notes_on_the_results": {"doubts": ["On the potential the doublet saddle's descent towards the products stops in a strained form, about 41 kJ/mol over them. The way between the two wasn't sought, so the barrier may be higher.", "Its highest saddle lies below the free reactants in electronic energy, where transition-state theory overstates the rate. No barrier was sought on the way into the complex before it."]}, "run_times": ["search over shapes, conformers and spins, with the learned potential OrbMol-v2, 2 runs (34 to 35 atoms): 185 to 187 s each on 16 vCPUs (AMD EPYC).", "ωB97X-D3(BJ) relaxations and vibrations, and single points in four functionals, in PySCF, 2 runs (34 to 35 atoms): 6,619 to 8,096 s each on 16 vCPUs (AMD EPYC).", "search over shapes, conformers and spins, with the learned potential OrbMol-v2, 2 runs (2 to 3 atoms): 9 to 13 s each on 4 vCPUs (Intel Xeon).", "ωB97X-D3(BJ) relaxations and vibrations, and single points in four functionals, in PySCF, 2 runs (2 to 3 atoms): 7 to 18 s each on 4 vCPUs (AMD EPYC).", "search for a reaction's path, with the learned potential OrbMol-v2, 2 runs (37 atoms): 1,567 to 2,951 s each on 16 vCPUs (AMD EPYC).", "ωB97X-D3(BJ) saddle search and vibrations, and single points in four functionals, in PySCF (37 atoms): 16,665 s on 16 vCPUs (AMD EPYC).", "ωB97X-D3(BJ) relaxation of a complex, its vibrations, and single points in four functionals, in PySCF (37 atoms): 18,302 s on 16 vCPUs (AMD EPYC)."]}